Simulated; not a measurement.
{"property": "local vibrational modes of a defect", "host": "β-Ga₂O₃", "formula": "Ga2O3", "defect": "C on a site of O paired with C on a site of O", "symbol": "C_O–C_O", "charge": "+2", "space_group_of_the_host": "C2/m", "series": ["Local modes of C on a site of O paired with another defect, in β-Ga₂O₃", "Local modes of C_O–C_O in β-Ga₂O₃, by charge", "Local modes of C_O–C_O(+2) across hosts"], "method": "Every value is calculated by DFT, and not measured, in the plane-wave PAW program VASP 6.6.1, and is in the meta-GGA r²SCAN unless it's under another method's name. The cell has 80 sites, on the lattice of r²SCAN in our DFT code, with one mean-value k-point, a cutoff of 500 eV and the PAW files C_GW_new, Ga_d_GW and O_GW_new. Its charge has a uniform background, and its forces no correction for that. Each run began with a rough one in PBEsol, from neutral atoms, whose mismatch in charge can set off a BRMIX warning there. The form and spin that it starts from were the lowest at this charge in HSE06, in a search of many sites, shapes and spins in our DFT code, on an earlier build, in which this charge is stable for some Fermi levels. That leaves out states whose carrier spreads into the host's bands. Such a search misses a lower form in about 4% of cases. r²SCAN relaxed that start, and moved each light atom (C#2 and C#1) by ±0.02 Å along three axes. The other force constants began as the perfect supercell's in r²SCAN, with guessed springs for new bonds. Those that a local mode needs were then calculated, by further moves along it, until at least 95% of it lay along calculated moves. That analysis is by our own code. To compare methods, the screened hybrid HSE06 and the GGAs PBEsol and RPBE were each set to relax the defect in that cell, and to move it there along the highest of those modes, up to three (only the highest of a degenerate set), allowing for a small change in their shape. All keep that one lattice. Each method's own would change its values. There is no dispersion term, spin–orbit coupling, temperature or zero-point expansion of the lattice.", "lab_check": "For modes of heavier atoms, r²SCAN passed a check against 45 measured lines in semiconductors, with none in an oxide. It found no mode for one. Its harmonic values of the rest were 2.0% off on average and 9% at worst, and its changes between defects in one host were 8% off, with the right sign in 269 of the 270 that were over 3%. HSE06 was about 2% off, and PBEsol and RPBE 3 to 4% too low. Over both H and heavier atoms, 45 isotope shifts were 4.6% off. Most of the measured lines were read in abstracts, reviews and tables, and no mode in a gap of the host's bands was among them.", "known_error": "In 95 defects in oxides, nitrides and other crystals with wide gaps, a cell of about twice this size changed local modes by 0.5% on average and 2.6% at most, but for one that relaxed otherwise. A 2×2×2 k-mesh changed those of about 120 defects by 0.2% on average and 3% at most. Harder PAW files at 950 eV changed 115 defects' modes by 0.5% on average and 7% at most. Moving every atom changed three defects' by at most 0.2%. A mode near a band's edge can count as local in one cell and not in another, and one can be missed if it's weakly localised, above all in a gap, or if it lies mostly on a displaced neighbour. Under 1,000 cm⁻¹ HSE06's values, which come from its forces, are now and then rough. ", "definitions": "A local mode here lies outside the perfect crystal's phonon bands (over 1% above their top, or in a gap and 2.5% clear of them), and has at least 30% of its kinetic energy on the light atoms and their neighbours. The defect's other atoms may have modes of their own, which are given apart, and only where they were calculated and lie over 2% above the bands. The point group is that of the atoms within about 3 Å of the defect, to 0.05 Å. Modes that it makes degenerate are given as one, at their mean, since the cell's shape and its k-points can split them, and can lower the point group too. Wavenumbers are harmonic unless they're called anharmonic, and are for each element's commonest isotope. Whether a mode shows in infrared absorption or Raman scattering isn't calculated. A light atom's force constants and own wavenumbers are with every other atom held, along its three principal axes, and aren't lines of a spectrum. Its quartiles are those of the wavenumbers among which its kinetic energy along that axis is shared once all atoms move. Inside the host's bands these are rough, since they rest mostly on the perfect crystal's force constants, and are no sharp lines. A small v is a vacancy.", "structure_in_r²SCAN": {"shape": "One C lies 0.40 Å from a 3-fold site of O, with 1 C at 1.25 Å and 3 Ga at 2.01 to 2.30 Å. One C lies between the sites, with 1 C at 1.25 Å, 2 Ga at 2.02 to 2.58 Å and 1 O at 2.53 Å. A 3-fold site of O is empty, 2.72 Å from the C and 1.55 Å from the C. Those two atoms are 1.25 Å apart.", "point_group": "C1", "atoms_Å": {"C#1": "0.000 0.000 0.000", "C#2": "1.020 -0.699 -0.171", "Ga#3": "-0.876 0.091 -1.803", "Ga#4": "2.531 -1.413 0.958", "Ga#5": "-0.694 1.663 1.411", "Ga#6": "-0.728 -1.577 1.505"}, "largest_force_left_eV/Å": 0.008}, "electrons_in_r²SCAN": {"net_spin_μB": 0, "least_gap_within_one_spin_at_the_k_point_eV": 3.28, "energies_of_other_net_spins_above_it_unrelaxed_eV": {"2 μB": 3.33}}, "top_of_the_host's_phonon_bands_in_r²SCAN": "809 cm⁻¹, from the force constants of a perfect cell of 170 sites. Those lack the long-range field of the longest longitudinal optical waves, which may lie higher, or in a gap. Without that field a gap among the optical bands can also close, and a mode in it then isn't listed.", "local_modes": [{"r²SCAN_wavenumber_cm⁻¹": 1921, "degeneracy": 1, "lies": "137% above the host's phonon bands", "motion": "It mainly stretches C#1–C#2.", "shares_of_its_kinetic_energy": {"C#2": 0.51, "C#1": 0.49}, "moves_for_a_longest_of_1": {"C#1": "-0.80 0.54 0.11", "C#2": "0.83 -0.55 -0.10"}, "changes_of_bonds_with_those_moves": {"C#1–C#2": 1.97, "C#2–Ga#4": -0.77, "C#1–Ga#3": -0.28, "C#1–Ga#5": -0.7}, "isotopes_in_r²SCAN": [{"change": "¹³C in place of ¹²C at C#2 and C#1", "wavenumber_cm⁻¹": 1846, "shift_cm⁻¹": -75.6}], "by_method_cm⁻¹": {"r²SCAN": 1921, "HSE06": 1981, "PBEsol": 1873, "RPBE": 1871}, "methods'_range_as_%_of_their_mean": 5.8}], "light_atoms_in_r²SCAN": [{"atom": "C#2", "neighbours_Å": {"C#1": 1.248, "Ga#4": 2.018}, "angle_between_them_°": 137, "principal_axes": [{"axis": "-0.84 0.54 0.07", "force_constant_eV/Å²": 86.0, "own_wavenumber_cm⁻¹": 1396, "quartiles_cm⁻¹": [230, 1920, 1920]}, {"axis": "0.14 0.08 0.99", "force_constant_eV/Å²": 7.38, "own_wavenumber_cm⁻¹": 409, "quartiles_cm⁻¹": [270, 400, 470]}, {"axis": "0.53 0.83 -0.15", "force_constant_eV/Å²": 5.31, "own_wavenumber_cm⁻¹": 347, "quartiles_cm⁻¹": [300, 340, 370]}]}, {"atom": "C#1", "neighbours_Å": {"C#2": 1.248, "Ga#3": 2.007, "Ga#5": 2.289, "Ga#6": 2.298}, "principal_axes": [{"axis": "-0.83 0.55 0.08", "force_constant_eV/Å²": 81.7, "own_wavenumber_cm⁻¹": 1361, "quartiles_cm⁻¹": [230, 610, 1920]}, {"axis": "0.11 0.02 0.99", "force_constant_eV/Å²": 11.5, "own_wavenumber_cm⁻¹": 511, "quartiles_cm⁻¹": [430, 550, 560]}, {"axis": "0.55 0.83 -0.07", "force_constant_eV/Å²": 5.31, "own_wavenumber_cm⁻¹": 347, "quartiles_cm⁻¹": [300, 310, 370]}]}], "bonds_by_method_Å": {"C#1–C#2": {"r²SCAN": 1.248, "HSE06": 1.242, "PBEsol": 1.258, "RPBE": 1.258}}, "host_crystal": {"primitive_cell_Å": ["0.0000 3.0398 0.0000", "-1.3888 0.0000 5.6410", "6.1283 -1.5199 0.0022"], "supercell_matrices": {"80 sites": [[-1, 1, -1], [2, 0, -1], [-3, -1, -1]]}}, "run_times": ["r²SCAN relaxation, force constants and local modes, in VASP, in the small cell (80 atoms): 1,605 s on 16 vCPUs (AMD EPYC).", "HSE06 relaxation and displacements, in VASP, in the small cell (80 atoms): 2,968 s on 32 vCPUs (AMD EPYC).", "PBEsol relaxation and displacements, in VASP, in the small cell (80 atoms): 648 s on 16 vCPUs (AMD EPYC).", "RPBE relaxation and displacements, in VASP, in the small cell (80 atoms): 616 s on 16 vCPUs (Intel Xeon).", "r²SCAN single point at another spin, in VASP, in the small cell (80 atoms): 319 s on 16 vCPUs (AMD EPYC)."]}